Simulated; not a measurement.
{"formula": "VRh3Zn2", "space_group": "Cmmm", "property": "Bader charges", "method": {"name": "r²SCAN, with Bader's analysis of the density", "program": "our DFT code", "known_error": "In our tests on over 100 crystals, our DFT code's and VASP's mean charges of an element differed by 0.01 e in the median, and by about 0.3 e at most, in perchlorates, where our DFT code's match a calculation with all the electrons."}, "notes": ["A Bader charge is not an oxidation state: in a salt it's usually smaller, and in an alloy it also counts how the atoms share the space.", "Our own script averages the atoms' charges, and gives any maximum of the density on a bond between two like atoms of a non-metal or metalloid to those atoms.", "Electrons between the atoms, as in an electride, count as an atom's unless the density has a maximum there."], "values": {"mean_charges_e": {"V": 1.3, "Rh": -0.7, "Zn": 0.4}, "mean_basin_volumes_Å3": {"V": 8.9, "Rh": 16.6, "Zn": 10.8}}, "structure": {"cell": {"a": 4.233, "b": 12.722, "c": 5.955}, "sites": [["V", "4i", 0, 0.1589, 0], ["Rh", "4k", 0, 0, 0.2503], ["Rh", "8n", 0, 0.3298, 0.2389], ["Zn", "2b", 0.5, 0, 0], ["Zn", "2c", 0.5, 0, 0.5], ["Zn", "4j", 0, 0.1682, 0.5]], "relaxed_in": "r²SCAN", "starting_structure": "a guess, made by putting other elements into another crystal's structure, and relaxing or resizing it with learned potentials"}, "ground_state": {"method": "r²SCAN", "program": "our DFT code", "energy_above_hull_meV_per_atom": 0, "magnetic_order": "none"}, "run_times": {"this_property": ["Our DFT code, r²SCAN single point with Bader charges (12 atoms, 540 k-points): 43 s on 4 vCPUs (AMD EPYC)."]}}